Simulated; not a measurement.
{"reaction": "Ni(CH2CHCH2)Cp + HBr → NiCpBr + CH3CHCH2", "what": "Protolysis in the gas: the Br of HBr takes the place of CH2CHCH2 on Ni, and that leaves with its H.", "abbreviations": {"Cp": "cyclopentadienyl, C5H5", "CH2CHCH2": "allyl"}, "about": "One reaction of two uncharged molecules in the gas. The first is a precursor for atomic layer or chemical vapour deposition, a fragment of one or the product of its earlier exchanges, and the other a co-reactant, etchant, by-product or radical that it may meet. Such reactions run where doses overlap, and are only analogues of those on a surface. The reaction was listed by rule, so the same pair may react faster in another way, and its molecules may never have been made. Each is taken as a monomer, though some, such as BH3 and many of Al's, dimerise. Formulas show which atoms are joined, and no multiple bonds.", "method": {"program": "PySCF 2.15.1, in Gaussian basis sets with density fitting. Elements beyond Kr have scalar-relativistic core potentials, and lighter ones no relativity.", "search": "The learned potential OrbMol-v2 searched each molecule's shapes, conformers and spins. It sought the path from random guesses with the bonds half made, and by drawing the free molecules together, and followed each saddle down on both sides. Isomers of one complex are taken to interconvert freely.", "structures": "The lowest few forms of each molecule and the lowest path's saddles were relaxed in ωB97X-D3(BJ), in def2-TZVP with def2-SVP on C and H. So were that path's intermediates, and the reactants' complex and the deepest one where the potential binds them by over 34 kJ/mol, in one whole spin. That functional also gave the harmonic vibrations (by finite differences), the dipoles, the Mayer bond orders and the Hirshfeld charges, whose free atoms are spherical, spin-restricted Hartree–Fock ones.", "energies": "Single points on those structures in def2-TZVPD, with no counterpoise correction. ωB97M-V is the main method, and each molecule has the spin that is lowest in it. Open shells are unrestricted, and so is a singlet saddle, pair's complex or molecule with a partly filled d shell, where ωB97X-D3(BJ) finds that lower. Those states were tested for stability only in that functional, from which the others start. The d⁰ molecules of Cr, Ru and Os were tested too, unless a doubt says otherwise, but are taken as open shells only where all four functionals prefer that by 8 kJ/mol or more, since exact exchange favours it. Other singlet molecules are restricted and untested. r²SCAN has no exact exchange, and usually puts barriers too low. Spin–orbit coupling is left out, but for the levels of free O, OH and halogen atoms, which are from separate first-order PBE0 runs in our DFT code.", "CCSD(T)": "On restricted Hartree–Fock orbitals with a frozen core, in def2-TZVPP, plus MP2's change on going to def2-QZVPP. It isn't extrapolated to a complete basis. Transition metals' outer s and p shells, and the d shells of Ga to Br and In to I, are correlated in these valence bases with no counterpoise correction, which overbinds their saddles and complexes (by up to 26 kJ/mol, or 39%, in a few tests in MP2).", "thermal_terms": "Ideal gases at 1 bar, of rigid rotors with unscaled harmonic vibrations, each in one conformer. The entropy of modes under about 100 cm⁻¹ is damped by Grimme's formula. All the methods share these terms.", "rates": "Transition-state theory from the free reactants over each saddle, with Eckart's tunnelling. That is in series with their meeting, as hard spheres 5 Å across, and with the products' parting, by detailed balance with such a meeting (or for a single product, with its falling apart at kT/h). They're forward rates, in the limit of high pressure, with any complex in a steady state. An error of 10 kJ/mol changes one eightfold at 300 °C. The shared entropies' error can be tenfold too, and isn't in the spread."}, "known_errors": ["Against measurements on small molecules, ωB97M-V missed three of our five marks. Its reaction enthalpies are off by 7 kJ/mol on average (8%) in 27 cases with no transition metal, which passed, and by 20 (24%) in 14 with one, which missed. Its 16 rates of abstraction are off threefold on average, which passed. Its 12 other rates are off twentyfold, and their changes between like cases by 106%, which missed. The worst are its only two of transition metals: Ti(NMe2)4 with NH3 is ten million times too slow, for no known reason, and Fe(CO)4 with H2, which changes spin, 20,000 times too fast. Its 20 activation energies are off by 7 kJ/mol (42%), which missed. In that order CCSD(T), which lacks that Ti case, is off by 6%, 16%, elevenfold, eightfold and 21%. Four more cases have no calculated rate. Nearly all the rates are of silanes and germanes, and none is of Mo, W, Ru, Rh or Ir, nor of an exchange between centres, a silylation, an addition to an oxo or a transfer of O.", "In 47 random cases with a rate, most of them small, a separate search from other random starts gave one over ten times higher in 1 (2%), by 300,000 times, and over ten times lower in 2.", "DFT refines only the potential's lowest saddle for a stage, unless that fails. "], "molecules": {"Ni(CH2CHCH2)Cp": {"spin": "singlet", "reacting_bonds": ["Ni–C 1.94 Å, order 0.55; summed over that group's 3 donor atoms, 1.96"], "charges_e": ["Ni +0.10"], "dipole_D": 0.98, "symmetry_number": 1}, "HBr": {"spin": "singlet", "reacting_bonds": ["H–Br 1.42 Å, order 0.99"], "dipole_D": 0.95, "symmetry_number": 1}, "NiCpBr": {"spin": "triplet", "reacting_bonds": ["Ni–Br 2.23 Å, order 1.03"], "charges_e": ["Ni +0.23"], "dipole_D": 4.11, "symmetry_number": 5}, "CH3CHCH2": {"spin": "singlet", "reacting_bonds": ["H–C 1.10 Å, order 0.96"], "dipole_D": 0.39, "symmetry_number": 1}}, "reaction_enthalpy_at_298_K_kJ_mol": {"ωB97M-V": -90.0, "PW6B95-D3(BJ)": -93.6, "PBE0-D3(BJ)": -91.4, "r²SCAN-D4": -49.9, "CCSD(T)": -34.1, "range": "59.5 kJ/mol, 83% of their mean size", "signs": "agree"}, "of_which_zero_point_kJ_mol": 8.6, "reaction_entropy_at_298_K_J_mol_K": 45.8, "ωB97M-V_reaction_free_energy_at_1_bar_kJ_mol": {"100 °C": -106.8, "200 °C": -110.8, "300 °C": -114.5, "400 °C": -117.9}, "paths": [{"whole_spin": "singlet", "tries": 200, "path": "The lowest found. A lower one may exist.", "stages": [{"saddle_between": "the reactants' complex and the products' complex, by descents on the potential, whose saddle is like this one", "imaginary_mode_cm-1": "388i", "enthalpy_over_the_free_reactants_at_298_K_kJ_mol": {"ωB97M-V": 63.3, "PW6B95-D3(BJ)": 55.4, "PBE0-D3(BJ)": 44.2, "r²SCAN-D4": 35.8, "range": "27.5 kJ/mol, 55% of their mean size", "signs": "agree"}, "of_which_zero_point_kJ_mol": 4.2, "entropy_at_298_K_J_mol_K": -145.1, "parting": ["Ni–C 1.93 Å, order 0.60; summed over that group's 3 donor atoms, 1.70", "H–Br 1.98 Å, order 0.40"], "forming": ["Ni–Br 3.49 Å, order 0.08", "H–C 1.31 Å, order 0.49"], "other_bonds_between_the_two": ["Ni–H 1.82 Å, order 0.18"], "charge_on_the_first_reactants_atoms_e": 0.46, "structure_Å": "Ni 0.00 0.00 0.00; C -1.74 -1.11 0.43; H -1.77 -1.82 1.27; H -2.46 -1.38 -0.35; C -1.72 0.31 0.81; H -2.34 1.04 0.29; C -0.77 0.70 1.76; H -0.37 -0.02 2.47; H -0.64 1.76 2.00; C 1.93 -0.54 -0.70; H 2.39 -1.50 -0.47; C 1.00 -0.32 -1.80; H 0.70 -1.10 -2.49; C 0.59 1.03 -1.80; H -0.09 1.50 -2.51; C 1.11 1.61 -0.61; H 0.92 2.63 -0.26; C 2.00 0.65 0.03; H 2.57 0.83 0.94; Br 0.08 -3.44 -0.58; H -0.68 -1.69 -0.06"}], "lowest_complexes_found": [{"what": "the products' complex", "enthalpy_over_the_free_reactants_at_298_K_kJ_mol": {"ωB97M-V": -113.9, "PW6B95-D3(BJ)": -111.6, "PBE0-D3(BJ)": -115.4, "r²SCAN-D4": -114.9, "range": "3.8 kJ/mol, 3% of their mean size", "signs": "agree"}, "entropy_at_298_K_J_mol_K": -137.0, "parting": ["Ni–C 2.03 Å, order 0.60; summed over that group's 3 donor atoms, 1.19", "H–Br 4.65 Å, order 0.00"], "forming": ["Ni–Br 2.31 Å, order 0.86", "H–C 1.10 Å, order 0.96"], "charge_on_the_first_reactants_atoms_e": 0.26}]}, {"whole_spin": "triplet", "tries": 160, "path": "The lowest found. A lower one may exist.", "stages": [{"saddle_between": "the reactants' complex and the products' complex, by descents in DFT", "imaginary_mode_cm-1": "53i", "enthalpy_over_the_free_reactants_at_298_K_kJ_mol": {"ωB97M-V": 62.6, "PW6B95-D3(BJ)": 58.8, "PBE0-D3(BJ)": 55.0, "r²SCAN-D4": 79.2, "range": "24.2 kJ/mol, 38% of their mean size", "signs": "agree"}, "of_which_zero_point_kJ_mol": -3.3, "entropy_at_298_K_J_mol_K": -109.1, "parting": ["Ni–C 2.09 Å, order 0.39; summed over that group's 3 donor atoms, 1.45", "H–Br 1.45 Å, order 0.87"], "forming": ["Ni–Br 3.02 Å, order 0.17", "H–C 2.31 Å, order 0.06"], "charge_on_the_first_reactants_atoms_e": -0.05, "spin_on_them": 1.96, "structure_Å": "Ni 0.00 0.00 0.00; C -1.94 -0.77 -0.26; H -2.10 -1.72 0.26; H -2.38 -0.73 -1.26; C -1.98 0.43 0.53; H -2.28 1.36 0.03; C -1.44 0.54 1.80; H -1.20 -0.35 2.39; H -1.39 1.51 2.31; C 1.75 -0.27 -1.28; H 2.12 -1.25 -1.58; C 0.84 0.54 -2.01; H 0.35 0.27 -2.95; C 0.61 1.73 -1.27; H -0.06 2.54 -1.55; C 1.42 1.68 -0.09; H 1.47 2.45 0.68; C 2.11 0.44 -0.09; H 2.81 0.09 0.67; Br 0.67 -2.66 1.28; H -0.17 -2.19 0.20"}]}], "rates": {"whole_spin": "triplet", "°C": [100, 200, 300, 400], "log10_rate_constant_cm3_per_molecule_and_s": {"ωB97M-V": [-21.0, -19.0, -17.6, -16.7], "PW6B95-D3(BJ)": [-20.4, -18.5, -17.3, -16.4], "PBE0-D3(BJ)": [-19.9, -18.1, -17.0, -16.1], "r²SCAN-D4": [-23.3, -20.8, -19.2, -18.0], "range": [3.4, 2.7, 2.2, 1.9]}, "ωB97M-V_log10_chance_per_collision": [-11.4, -9.5, -8.2, -7.3], "ωB97M-V_limited_at_300_°C_by": "a saddle", "ωB97M-V_tunnelling_factor_at_the_highest_saddle": [1.0, 1.0, 1.0, 1.0]}, "doubts": ["Some of these results are doubtful; see the notes after them."], "notes_on_the_results": {"doubts": ["CCSD(T) is unsure for Ni(CH2CHCH2)Cp, whose T1 diagnostic is 0.048.", "The rate is the triplet path's, which the reactants in their lowest spins can reach only by a change of spin. That crossing wasn't calculated, and can make it far slower.", "The singlet path, which the reactants enter with no crossing, gives a log10 rate constant of -19.6 at 300 °C in ωB97M-V, which is what would remain if they never crossed on the way in."]}, "run_times": ["search over shapes, conformers and spins, with the learned potential OrbMol-v2, 4 runs (2 to 19 atoms): 14 to 191 s each on 4 vCPUs (AMD EPYC, Intel Xeon).", "ωB97X-D3(BJ) relaxations and vibrations, and single points in four functionals, in PySCF, 2 runs (12 to 19 atoms): 1,203 to 1,217 s each on 8 vCPUs (Intel Xeon).", "ωB97X-D3(BJ) relaxations and vibrations, and single points in four functionals, in PySCF, 2 runs (2 to 9 atoms): 10 to 117 s each on 4 vCPUs (AMD EPYC).", "search for a reaction's path, with the learned potential OrbMol-v2, 4 runs (21 atoms): 820 to 1,341 s each on 16 vCPUs (AMD EPYC).", "ωB97X-D3(BJ) saddle search and vibrations, and single points in four functionals, in PySCF, 2 runs (21 atoms): 2,038 to 9,402 s each on 8 vCPUs (AMD EPYC).", "ωB97X-D3(BJ) relaxation of a complex, its vibrations, and single points in four functionals, in PySCF (21 atoms): 3,444 s on 8 vCPUs (Intel Xeon).", "CCSD(T) in a triple-zeta basis, and MP2 in that and a quadruple-zeta one, in PySCF, 2 runs (12 to 19 atoms): 6,221 to 20,480 s each on 32 vCPUs (AMD EPYC).", "CCSD(T) in a triple-zeta basis, and MP2 in that and a quadruple-zeta one, in PySCF, 2 runs (2 to 9 atoms): 6 to 78 s each on 4 vCPUs (AMD EPYC, Intel Xeon)."]}